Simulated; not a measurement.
{"material": "Pm-3m MgAg(110) on I4/mmm KrF₂(101)", "family": "metals on semiconductors and insulators", "design": {"substrate": "KrF2", "film": "MgAg", "fit": 1}, "method": "Our DFT code. r²SCAN+rVV10 with PAW at 480 eV and a dipole correction, on two stoichiometric slabs that meet at one interface, in vacuum. A metal's slab is about 12 Å thick, and another's about 18 to 22 Å, or less in the densest crystals. The learned potential PET-MAD, with D3, thins the strained film, relaxes each slab's far face, and searches the placings of a few stored endings. It moves a magnetic metal, and some other magnets, only as a whole, and those thin as a usual metal does. For up to three pairs of endings, DFT then relaxes up to 6 Å on each side of the interface, with the rest of the film rigid, and the same atoms of each slab alone. The values are those of the pair with the highest work of separation less the cost of its two cuts, which is the potential's less what the bare slabs gain in DFT. Band edges are the unstrained bulk crystals' in HSE06, plus spin–orbit shifts from r²SCAN in VASP where an element is as heavy as Cu (in a magnet, only with Se, Br, Te or I). They are lined up by the atoms' potentials in each slab's middle, and followed to the interface along any field there. Where a metal's carriers enter r²SCAN's own bands, they are read just behind the relaxed atoms. The crystals were relaxed once beforehand in VASP's r²SCAN+rVV10, and PET-MAD ranked their faces.", "check_against_measurements": {"summary": "The barriers were compared with published measurements on 249 pairs, whatever face was measured and with a pair's two barriers related by its measured gap, and were 0.45 eV off for electrons and 0.53 for holes (root mean square), with the largest misses on wide gaps. Their differences between two substrates under one metal beat predicting none, though for electrons only narrowly without the gaps of over 5 eV, but those between two metals on one substrate didn't: they were 0.44 eV off against 0.38, though 70% of those measured at 0.2 eV or more had the right sign. The works were compared with those of 62 pairs, mostly from liquid drops on ceramics or glass and then raised by 28% (the median by which the solid metals' calculated surface energies exceed their liquids' measured surface tensions), and were 0.76 J/m² too high on average, most of all on nitrides, SiC and diamond, and their differences were worse than predicting none (1.04 against 0.54 J/m²). The dipole is unchecked. Where two metals' barriers were calculated to differ by 0.65 eV or more, the measured difference was typically a third of that, so a ranking of metals is the calculation's, and may not hold in real contacts. The 25 electron barriers that were calculated at 0.6 eV or less, with 1.5 eV or more for holes, were 0.5 eV too low on average. About a fifth of the library was added after this comparison: most of its magnets, ordered alloys and semimetals, every crystal of over 24 atoms, and those with Pr, Nd or a noble gas. Eleven electron barriers with those metals, seven of them Cr's, were then 0.77 eV off, or 0.43 without Cr on BN, which was 2.2 eV too low. Three more were stopped unfinished.", "properties": {"electron barrier": {"bar": "missed, with an error in a change of substrate of 0.63 eV, against a bar of 0.40 and 1.31 for predicting no change", "least_change_taken_as_resolved": "0.65 eV"}, "hole barrier": {"bar": "missed, with an error in a change of substrate of 0.80 eV, against a bar of 0.40 and 1.71 for predicting no change", "least_change_taken_as_resolved": "0.8 eV"}}, "failed": {"a barrier's change between two metals on one substrate": "an error of 0.44 eV, against a bar of 0.40 and 0.38 for predicting no change", "work of separation": "an error in a change of 1.04 J/m², against a bar of 0.45 and 0.54 for predicting no change"}}, "known_limit": "Against measurements of liquid metals on crystals with a gap, this method's works of separation did worse than predicting no change. They are those of ideal, clean faces, and can be many times the measured ones, above all on diamond, SiC and nitrides. Our DFT code often warns that a k-mesh, which is shifted off Γ, lacks the crystal's symmetry. For 107 bulk crystals with that warning, the HSE06 gaps were within 0.1 eV of VASP's. Its effect on the slabs is untested.", "no_result": "In the learned potential PET-MAD the two crystals' atoms mix at once, so the search found no abrupt interface.", "run_times": ["HSE06 band edges of a bulk crystal in our DFT code (3 atoms): 5 s on 16 vCPUs (AMD EPYC).", "r²SCAN+rVV10 potentials and edges of a bulk crystal in our DFT code (3 atoms): 4 s on 16 vCPUs (AMD EPYC)."]}